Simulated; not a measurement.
{"formula": "Ni5SnS2", "space_group": "I4/mmm", "property": "magnetic ground state among collinear orders", "method": {"name": "r²SCAN+rVV10", "program": "dft", "known_error": "On metals of V to Ni other than oxides and halides in our tests, it told rightly whether a magnet has a net moment or is an antiferromagnet in 82 of 96, made strong magnets' net moments 14% too large on average, and gave moments to 13 of 22 that have no magnetic order. Its competing phases and elements may have used any of our builds. Put on one zero, their energies agreed within 0.13 meV per atom in nine of ten, but about one magnetic run in fifty ended in another state."}, "notes": ["The moments are spins alone, and a site's is that within a sphere whose radius is about 0.4 of its atom's shortest bond.", "A label such as Ni2 counts that element's sites, in the structure's order.", "The values with spin–orbit coupling rest on a further run, with no atom moved and the spins started along c. All the others leave it out.", "Plain r²SCAN's moments in the antiferromagnetic metals that we tested were about right where the measured ones are large, but 1 to 2 μB too high where those are about 2 μB or less. Plain r²SCAN also gives moments, small or large, to many metals that have no magnetic order."], "caution": "Some of these results are doubtful; see the notes after them.", "values": {"magnetic_order": "antiferromagnetic", "kind_of_order_is_decided_in_this_method": false, "net_moment_μB_per_formula_unit": 0.0, "site_moments_μB": {"Ni2": [0.32, -0.32], "S": [0.05, -0.05]}, "with_spin_orbit": {"sizes_of_spin_moments_μB": {"Ni": {"from": 0.0, "to": 0.29}}}, "without_it_on_the_same_k_points": {"sizes_of_spin_moments_μB": {"Ni": {"from": 0.0, "to": 0.29}}}, "list_of_orders": [{"order": "the ground state's order (spins opposed in all of the Ni2–Ni2 pairs at 3.77 Å and all at 4.88 Å)", "energy_meV_per_magnetic_atom": -4.2}, {"order": "spins opposed in all of the Ni2–Ni2 pairs at 3.77 Å and none at 4.88 Å", "energy_meV_per_magnetic_atom": -2.1}, {"order": "spins opposed in none of the Ni2–Ni2 pairs at 3.77 Å and all at 4.88 Å", "energy_meV_per_magnetic_atom": -1.1}, {"order": "parallel spins", "energy_meV_per_magnetic_atom": 0}]}, "structure": {"cell": {"a": 3.635, "c": 17.271}, "sites": [["Ni", "2a", 0, 0, 0], ["Ni", "8g", 0, 0.5, 0.1092], ["Sn", "2b", 0, 0, 0.5], ["S", "4e", 0, 0, 0.1796]], "relaxed_in": "r²SCAN+rVV10", "starting_structure": "a guess, made by putting other elements into a known structure and scaling its cell"}, "ground_state": {"method": "r²SCAN+rVV10", "program": "dft", "energy_above_hull_meV_per_atom": 24}, "notes_on_the_results": {"notes": ["By their coarse meshes of k-points, the list's energies can be several meV off.", "The magnetic order is undecided, since the lowest states are too close to rank with confidence. One of them has a net moment of 1.1 μB per formula unit, and the values are for another. Spins are parallel out to 3.63 Å, and opposed in all of the Ni2–Ni2 pairs at 3.77 Å and in all at 4.56 Å. The spins form alternating (001) layers, 3.8 to 4.9 Å apart. DFT often gives a metal weak moments that the real one lacks, so this one's may not be real.", "This is the lowest state found from 14 collinear starts. The list's distances and energies, per magnetic atom, are from rougher runs with fewer k-points, on the structure relaxed from parallel spins. With the two compared states relaxed and with the full k-points, this state lies 2.7 meV per magnetic atom below parallel spins. The list leaves out the state without moments, which lies at +5.1. The atoms that count as magnetic here are 4/5 of the Ni."]}}